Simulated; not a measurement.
{"series": "Substitutional Ni at the ⟨100⟩ edge dislocation in bcc elements", "what_changes": "the host", "about": "These values are gathered from the members' own records, and the series may have further members that aren't given here. A pair of members is compared in the methods that have both. The methods disagree on it if two put it in opposite orders, each by more than any stated margin, and it's otherwise too close to tell if one is within that margin. Signs are counted likewise. A percentage is null where the mean size is within the margin. Agreement between methods doesn't show that they're right.", "quantities": [{"quantity": "the binding energy at the best place found, in eV (positive for attraction)", "methods_and_checks": ["Plane-wave PAW DFT, on periodic arrays of dislocations 1 to 4 nm apart. PBEsol relaxed the structures, or RPBE those of Fe, Co and Ni, and the other methods are single points. This kind of calculation narrowly missed its check against measurements. r²SCAN gave 9 of 13 bindings within a factor of 1.5 (median error 18%), while H in Al, N in Fe, O in Ta and Ag in Al were 36 to 70% too weak. Differences between like cases had 13 of 16 signs right, but a median error of 53%, where 50% was allowed. That covers only the hosts Al, Fe, Ni, Cu, Ag, Ta and W."], "members": [{"member": "Mo", "PBEsol": 2.07, "r²SCAN": 2.11, "RPBE": 1.86}, {"member": "Ta", "PBEsol": 1.76, "r²SCAN": 1.84, "RPBE": 1.62}, {"member": "W", "PBEsol": 2.54, "r²SCAN": 2.58, "RPBE": 2.31}], "agreement": {"margin": 0.03, "all methods": {"on_each_member's_sign": {"agree": 3, "disagree": 0}, "on_each_pair's_order": {"agree": 3, "disagree": 0}}, "r²SCAN against PBEsol": {"on_each_member's_sign": {"agree": 3, "disagree": 0}, "on_each_pair's_order": {"agree": 3, "disagree": 0}, "mean_difference": 0.0533, "mean_absolute_difference_as_percent_of_the_mean_size": 2.5, "mean_absolute_difference_in_changes_between_members_as_percent_of_their_mean_size": 5.1}, "RPBE against PBEsol": {"on_each_member's_sign": {"agree": 3, "disagree": 0}, "on_each_pair's_order": {"agree": 3, "disagree": 0}, "mean_difference": -0.193, "mean_absolute_difference_as_percent_of_the_mean_size": 9.1, "mean_absolute_difference_in_changes_between_members_as_percent_of_their_mean_size": 11.5}}}]}